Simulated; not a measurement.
{"material": "amorphous Si₅₃Sc₂₇Al₂₀ oxide", "family": "silicate, aluminate and oxynitride glasses", "design": {"Al": 20, "Mg": 0, "Sr": 0, "La": 0, "Y": 0, "Sc": 27, "Ta": 0, "Ti": 0, "nitrogen": 0}, "nominal_atomic_percent": {"Si": 19.17, "Sc": 9.77, "Al": 7.23, "O": 63.83}, "method": "One small cell of this glass, which a learned potential quenched from the melt. r²SCAN in the DFT code relaxed the atoms without spin, in a cell whose volume the potential had set, and HSE06 was run on the result. A gap lies between a cell's highest filled and lowest empty levels at Γ, so tail and defect states count. The formation energy is from the elements' crystals and O₂ and N₂ molecules, with no correction. The quench is many orders of magnitude faster than any real melt's, and the glass has no hydrogen or pores, so a deposited film may be denser or lighter. This composition may crystallise or unmix when it is really melted.", "check_against_measurements": "None of these values has been checked against measurements.", "atoms_in_the_cell": {"Al": 6, "O": 53, "Sc": 8, "Si": 16}, "shows_crystalline_order": false, "formation_energy_ev_per_atom": -3.146, "r2scan_gap_ev": 4.129, "hse06_gap_ev": 5.551, "relaxation": {"converged": true, "steps": 6, "energy_change_ev": -0.131, "largest_force_left_ev_per_angstrom": 0.032}, "structure_from_the_learned_potential": {"cubic_cell_side_angstrom": 10.412, "positions_angstrom": {"Al": [[8.534, 5.776, 7.747], [6.039, 3.274, 4.631], [6.248, 8.123, 4.451], [2.748, 9.28, 6.456], [0.348, 9.89, 5.508], [8.59, 2.123, 1.52]], "O": [[9.235, 6.739, 1.189], [5.36, 0.191, 1.488], [2.774, 4.095, 9.854], [9.796, 0.69, 4.72], [1.434, 0.142, 6.704], [2.461, 7.151, 3.094], [5.82, 0.713, 6.85], [0.888, 2.136, 1.08], [2.356, 7.735, 7.542], [3.921, 5.497, 7.678], [5.538, 7.691, 2.926], [2.273, 6.139, 5.538], [6.865, 6.262, 8.067], [7.096, 9.01, 7.624], [7.952, 0.541, 1.755], [1.314, 2.248, 3.716], [8.556, 3.997, 7.775], [7.361, 3.197, 0.788], [0.337, 4.947, 10.305], [6.524, 9.868, 4.77], [3.101, 1.284, 2.009], [3.8, 6.08, 0.669], [5.201, 4.195, 5.833], [0.037, 6.911, 4.223], [5.706, 7.489, 5.979], [1.374, 5.188, 7.846], [8.803, 6.244, 6.129], [1.046, 7.527, 10.283], [6.308, 4.132, 3.114], [5.102, 7.854, 8.708], [3.912, 1.065, 9.818], [3.251, 9.31, 0.716], [9.197, 1.91, 10.195], [7.893, 7.544, 3.981], [9.348, 8.83, 5.789], [3.47, 2.837, 7.366], [3.977, 9.88, 5.346], [5.187, 1.754, 4.432], [3.434, 9.889, 8.011], [4.848, 3.738, 0.904], [0.897, 2.744, 8.865], [5.712, 3.846, 8.543], [6.742, 0.676, 9.747], [2.531, 3.93, 2.093], [6.987, 8.743, 0.603], [1.054, 0.304, 9.536], [6.518, 5.67, 0.826], [10.069, 3.073, 5.636], [1.62, 8.686, 5.085], [9.284, 2.698, 2.985], [7.532, 2.893, 5.434], [9.388, 6.625, 8.936], [8.5, 1.552, 7.415]], "Sc": [[2.529, 1.33, 8.125], [5.343, 5.831, 9.437], [2.079, 8.892, 9.443], [7.405, 2.539, 9.096], [7.839, 10.375, 6.335], [7.461, 7.247, 1.791], [5.375, 10.074, 8.57], [3.844, 7.697, 1.91]], "Si": [[9.127, 7.346, 5.046], [6.829, 10.319, 0.822], [3.42, 4.5, 0.872], [1.309, 4.317, 9.203], [6.289, 4.189, 1.525], [10.169, 2.214, 4.225], [5.25, 0.432, 5.309], [1.619, 7.159, 4.435], [3.889, 0.434, 0.883], [1.973, 2.396, 2.265], [2.488, 6.158, 7.144], [4.613, 3.952, 7.288], [0.358, 1.673, 10.034], [8.696, 2.939, 6.515], [6.207, 7.646, 7.496], [10.174, 6.528, 10.324]]}}, "structure_relaxed_by_dft": {"cubic_cell_side_angstrom": 10.412, "positions_angstrom": {"Al": [[8.508, 5.756, 7.698], [6.067, 3.222, 4.627], [6.206, 8.134, 4.423], [2.738, 9.282, 6.468], [0.339, 9.882, 5.522], [8.607, 2.133, 1.545]], "O": [[9.235, 6.777, 1.166], [5.356, 0.205, 1.475], [2.808, 4.099, 9.889], [9.809, 0.688, 4.72], [1.416, 0.123, 6.728], [2.428, 7.137, 3.113], [5.796, 0.73, 6.824], [0.871, 2.15, 1.114], [2.39, 7.735, 7.552], [3.946, 5.488, 7.654], [5.493, 7.724, 2.894], [2.233, 6.127, 5.554], [6.856, 6.277, 8.065], [7.075, 9.024, 7.585], [7.946, 0.561, 1.767], [1.324, 2.232, 3.739], [8.486, 3.974, 7.712], [7.389, 3.211, 0.787], [0.362, 4.965, 10.337], [6.492, 9.88, 4.759], [3.085, 1.266, 2.007], [3.824, 6.072, 0.701], [5.343, 4.165, 5.888], [0.003, 6.913, 4.204], [5.705, 7.474, 5.955], [1.408, 5.207, 7.895], [8.724, 6.256, 6.082], [1.021, 7.545, 10.231], [6.382, 4.111, 3.124], [5.106, 7.862, 8.683], [3.909, 1.095, 9.808], [3.261, 9.308, 0.696], [9.209, 1.907, 10.219], [7.864, 7.574, 3.938], [9.316, 8.835, 5.766], [3.535, 2.816, 7.354], [3.954, 9.853, 5.334], [5.12, 1.761, 4.418], [3.442, 9.919, 8.006], [4.866, 3.723, 0.965], [0.923, 2.758, 8.902], [5.717, 3.881, 8.6], [6.732, 0.703, 9.743], [2.544, 3.926, 2.116], [6.997, 8.76, 0.603], [1.076, 0.328, 9.558], [6.528, 5.674, 0.829], [10.055, 3.075, 5.644], [1.602, 8.669, 5.106], [9.29, 2.714, 3.007], [7.545, 2.649, 5.395], [9.383, 6.572, 8.899], [8.515, 1.526, 7.452]], "Sc": [[2.537, 1.353, 8.129], [5.371, 5.856, 9.447], [2.064, 8.911, 9.438], [7.448, 2.521, 9.121], [7.813, 10.391, 6.283], [7.478, 7.282, 1.791], [5.373, 10.104, 8.526], [3.8, 7.698, 1.928]], "Si": [[9.084, 7.36, 5.013], [6.829, 10.341, 0.826], [3.451, 4.493, 0.906], [1.344, 4.329, 9.243], [6.315, 4.194, 1.539], [10.175, 2.213, 4.242], [5.208, 0.433, 5.28], [1.584, 7.149, 4.449], [3.883, 0.444, 0.866], [1.98, 2.4, 2.282], [2.504, 6.16, 7.151], [4.662, 3.959, 7.302], [0.379, 1.686, 10.06], [8.679, 2.878, 6.498], [6.204, 7.649, 7.464], [10.162, 6.527, 10.298]]}}, "run_times": ["a learned potential's quench at 7 K/ps in LAMMPS, 4 melts to a run, 4 runs (398 to 401 atoms): 4,058 to 4,249 s each on 4 vCPUs (AMD EPYC).", "a learned potential's quench of 6 small cells in LAMMPS (80 atoms): 192 s on 4 vCPUs (AMD EPYC).", "r²SCAN relaxation, 6 runs (80 to 83 atoms): 35 to 59 s each on 16 vCPUs (AMD EPYC).", "r²SCAN single point, 6 runs (80 to 83 atoms): 6 to 14 s each on 16 vCPUs (AMD EPYC).", "HSE06 single point, 6 runs (80 to 83 atoms): 14 to 25 s each on 16 vCPUs (AMD EPYC)."]}